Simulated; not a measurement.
{"material": "C2/m Ca₃V₂O₈(11-2) on Pnnm CaBr₂(010)", "family": "junctions of semiconductors and insulators", "design": {"substrate": "CaBr2", "film": "Ca3V2O8", "fit": 1}, "method": "One abrupt interface between two stoichiometric slabs in vacuum, at 0 K, with the film strained to the substrate. Indices are on the axes of each space group's standard setting. Each crystal was relaxed beforehand in r²SCAN+rVV10 in VASP. The learned potential PET-MAD ranked its faces and endings, and with D3 chose the arrangement, and but for magnetic metals and some other magnets set the film's thinning and inner displacements and each slab's far face, which DFT holds as they are. r²SCAN+rVV10 in our DFT code (PAW, 480 eV, dipole correction) relaxed up to 6 Å on each side of the interface, and the same atoms of each slab alone, for up to three pairs of endings. The values are those of the pair with the highest work of separation less the cost of its two cuts, which is the potential's less what the bare slabs gain in DFT. Band edges are those of the unstrained bulk crystals in HSE06, plus any spin–orbit shift from r²SCAN in VASP, lined up by the atoms' potentials in each slab's middle, and followed to the interface along any field there.", "check_against_measurements": {"summary": "The valence offsets were compared with published measurements on 103 pairs, whatever face was measured, and the conduction offsets on 40, many of them derived from measured gaps. They were 0.91 and 0.93 eV off (root mean square). Half of the valence offsets were within 0.38 eV, but 19 missed by over 1 eV, and the worst by 3.9 eV. Sorted afterwards, those with a face that is said to be made neutral by a partly filled plane, or with a warning of a field, did no better than predicting no change, and those with a gap of over 6 eV were about 1.2 eV off. The work and the dipole are unchecked. About a fifth of the library was added after this comparison: most of its magnets, ordered alloys and semimetals, every crystal of over 24 atoms, and those with Pr, Nd or a noble gas.", "properties": {"valence offset": {"bar": "missed, with a mean error in a change of 0.92 eV, against a bar of 0.35 and 1.76 for predicting no change", "least_change_taken_as_resolved": "0.95 eV"}, "conduction offset": {"bar": "missed, with a mean error in a change of 0.70 eV, against a bar of 0.35 and 1.42 for predicting no change", "least_change_taken_as_resolved": "0.95 eV"}}}, "known_limit": "Our DFT code often warns that a k-mesh, which is shifted off Γ, lacks the crystal's symmetry. For 107 bulk crystals with that warning, the HSE06 gaps were within 0.1 eV of VASP's. Its effect on the slabs is untested.", "warnings": ["Nothing tests how far the two crystals would react in time, or whether this interface could be grown. Other faces, endings or oxygen contents can give very different values."], "caution": "Some of these results are doubtful; see the notes after them.", "substrate": {"formula": "CaBr2", "space_group": "Pnnm", "lattice_lengths_A": [6.596, 6.896, 4.333], "face": "(010)", "cells_in_the_ending": 1, "outer_planes_before_relaxing": "Br, Ca at 1.2 Å, Br at 2.4 Å", "on_the_relaxed_bare_face": "each element's outermost atom lies at a depth of 0.0 Å for Br and 1.3 Å for Ca", "hse06_gap_eV": 5.89, "r2scan_rvv10_gap_without_spin_orbit_coupling_eV": 5.06, "spin_orbit_coupling_included": true, "bare_ionisation_energy_eV": 8.03, "bare_electron_affinity_eV": 2.15}, "film": {"formula": "Ca3V2O8", "space_group": "C2/m", "lattice_lengths_A": [9.512, 5.483, 7.035], "face": "(11-2)", "cells_in_the_ending": 1, "outer_planes_before_relaxing": "O₃, O at 0.8 Å, Ca₃V₂ at 1.3 Å, O at 1.8 Å", "on_the_relaxed_bare_face": "each element's outermost atom lies at a depth of 0.0 Å for O, 1.1 Å for Ca and 1.2 Å for V", "note": "The lattice lengths are the unstrained crystal's, and the bare levels the strained film's.", "hse06_gap_eV": 5.0, "r2scan_rvv10_gap_without_spin_orbit_coupling_eV": 3.83, "spin_orbit_coupling_included": false, "bare_ionisation_energy_eV": 7.85, "bare_electron_affinity_eV": 2.84}, "fit": "2 cells of Ca₃V₂O₈(11-2) on 4 of CaBr₂(010), with [111] along [102], in 114.3 Å² and 254 atoms; the film is strained by +3.7% and −0.9% in the plane and −1.4% along its normal", "values": {"valence_offset_eV": -1.35, "conduction_offset_eV": -2.24, "work_of_separation_J_per_m2": 0.68, "shortest_distance_across_A": 2.35, "interface_dipole_eV": -1.54, "alignment": "staggered (type II), with the lower conduction edge in Ca₃V₂O₈ and the higher valence edge in CaBr₂"}, "standard_errors": {}, "definitions": {"valence_offset_eV": "The film's valence edge less the substrate's.", "conduction_offset_eV": "The film's conduction edge less the substrate's.", "work_of_separation_J_per_m2": "The energy to part the interface into two relaxed slabs, with the film still strained.", "shortest_distance_across_A": "The shortest distance between an atom of the substrate and one of the film.", "interface_dipole_eV": "How far joining raises the film's levels against the substrate's, from where a common vacuum level puts them."}, "search": ["the learned potential PET-MAD, with D3's dispersion, relaxed 32 placings, and has a work of separation of 0.76 J/m² for this one", "CaBr₂ ends, before relaxing and in one cell of its face, in Br, Ca at 1.2 Å, Br at 2.4 Å", "Ca₃V₂O₈ ends, before relaxing and in one cell of its face, in O₃, O at 0.8 Å, Ca₃V₂ at 1.3 Å, O at 1.8 Å"], "other_endings": [], "bonding": "shortest distance across 2.35 Å (O–Ca, the film's atom first); contacts within 1.17 times their covalent radii and 0.7 Å of both atoms' shortest: O–Ca 5.2 per nm² at 2.35–2.69 Å, Ca–Br 5.2 per nm² at 2.70–3.12 Å", "structure": {"cell_A": [[8.666, 6.596, 0.0], [-8.666, 6.596, 0.0], [0.0, 0.0, 53.76]], "symbols": "Br Ca Br Br Ca Br Br Ca Br Br Ca Br Br Ca Br Br Ca Br Br Ca Br Br Ca Br Br Ca Br Br Ca Br Br Ca Br Br Ca Br Br Ca Br Br Ca Br Br Ca Br Br Ca Br Br Ca Br Br Ca Br Br Ca Br Br Ca Br Br Ca Br Br Ca Br Br Ca Br Br Ca Br O O O O V Ca Ca Ca V O O O O O O O O V Ca Ca Ca V O O O O O O O O V Ca Ca Ca V O O O O O O O O V Ca Ca Ca V O O O O O O O O V Ca Ca Ca V O O O O O O O O V Ca Ca Ca V O O O O O O O O V Ca Ca Ca V O O O O O O O O V Ca Ca Ca V O O O O O O O O V Ca Ca Ca V O O O O O O O O V Ca Ca Ca V O O O O O O O O V Ca Ca Ca V O O O O O O O O V Ca Ca Ca V O O O O O O O O V Ca Ca Ca V O O O O O O O O V Ca Ca Ca V O O O O", "substrate_atoms": 72, "positions_from_the_learned_potential_A": [[4.34, 4.56, 6.63], [-2.16, 9.94, 7.94], [-4.33, 8.19, 8.91], [6.5, 4.98, 10.27], [-4.33, 6.59, 11.3], [-2.17, 8.08, 12.49], [4.33, 4.78, 13.54], [-2.17, 9.89, 14.74], [-4.33, 8.41, 15.94], [6.5, 5.11, 16.99], [-4.33, 6.6, 18.19], [-2.17, 8.08, 19.39], [4.33, 4.78, 20.44], [-2.18, 9.92, 21.78], [-4.35, 8.76, 23.14], [6.65, 5.24, 23.98], [-4.23, 4.14, 25.37], [-5.1, 6.76, 26.23], [0.01, 4.56, 6.63], [2.17, 3.35, 7.94], [0.0, 1.6, 8.91], [2.17, 4.98, 10.27], [0.0, 13.19, 11.3], [-6.5, 8.08, 12.49], [-0.0, 4.78, 13.54], [2.17, 3.3, 14.74], [0.0, 1.81, 15.94], [2.17, 5.11, 16.99], [0.0, 0.0, 18.19], [-6.5, 8.08, 19.39], [-0.0, 4.78, 20.44], [2.18, 3.34, 21.77], [0.0, 1.76, 22.76], [1.66, 4.97, 24.27], [0.46, 0.37, 25.24], [0.6, 10.99, 26.24], [0.01, 11.15, 6.63], [2.17, 9.94, 7.94], [0.0, 8.19, 8.91], [-6.5, 4.98, 10.27], [0.0, 6.59, 11.3], [2.17, 8.08, 12.49], [-0.0, 11.38, 13.54], [2.17, 9.89, 14.74], [0.0, 8.41, 15.94], [-6.5, 5.11, 16.99], [0.0, 6.6, 18.19], [2.17, 8.08, 19.39], [-0.0, 11.38, 20.44], [2.09, 9.83, 21.67], [-0.09, 8.41, 23.04], [-6.27, 5.33, 23.46], [-0.67, 6.7, 25.65], [2.59, 8.47, 25.62], [-4.33, 4.56, 6.63], [-2.16, 3.35, 7.94], [4.34, 8.19, 8.91], [-2.16, 4.98, 10.27], [4.33, 6.59, 11.3], [6.5, 8.08, 12.49], [-4.33, 4.78, 13.54], [-2.17, 3.3, 14.74], [4.33, 8.41, 15.94], [-2.17, 5.11, 16.99], [4.33, 6.6, 18.19], [6.5, 8.08, 19.39], [-4.33, 4.78, 20.44], [-2.16, 3.32, 21.59], [4.39, 8.33, 22.68], [-2.26, 5.25, 23.67], [4.14, 6.19, 24.99], [6.29, 8.27, 25.86], [1.23, 8.64, 47.13], [-1.88, 7.76, 46.66], [-0.2, 5.47, 46.6], [2.64, 10.88, 46.31], [2.8, 3.0, 45.94], [-4.83, 6.51, 45.87], [-2.43, 9.9, 46.01], [-8.38, 6.46, 45.69], [1.34, 9.78, 45.94], [1.42, 1.87, 45.95], [-0.12, 10.71, 45.62], [1.72, 8.72, 44.58], [-1.1, 6.62, 44.31], [-3.92, 7.21, 43.98], [-6.58, 6.25, 44.17], [-0.44, 0.78, 43.76], [-2.13, 9.4, 43.58], [-6.03, 5.03, 43.05], [-0.9, 11.57, 42.93], [1.81, 1.87, 42.98], [0.02, 8.19, 42.98], [-3.3, 8.31, 42.88], [1.34, 10.63, 42.54], [-0.18, 5.84, 42.0], [-2.57, 7.27, 41.73], [-5.34, 5.77, 41.71], [0.06, 12.83, 41.3], [1.78, 8.08, 41.21], [-0.68, 9.36, 40.97], [1.96, 1.5, 40.55], [-1.91, 10.21, 40.12], [-1.06, 6.93, 40.07], [1.59, 10.25, 40.06], [-4.42, 6.99, 40.04], [-7.92, 7.01, 39.98], [-3.12, 9.13, 39.55], [-0.48, 1.26, 39.13], [-7.26, 5.84, 38.9], [-1.22, 10.98, 38.8], [-0.15, 8.15, 38.39], [1.57, 3.4, 38.3], [-5.23, 7.97, 38.06], [1.75, 10.01, 37.64], [2.21, 2.23, 37.21], [-5.61, 5.55, 37.16], [-2.95, 8.87, 37.14], [-0.3, 12.2, 37.13], [0.54, 8.92, 37.07], [1.0, 1.15, 36.64], [-0.69, 9.76, 36.22], [1.19, 7.75, 35.99], [-1.43, 6.3, 35.89], [-4.7, 6.76, 35.48], [1.35, 11.91, 35.38], [7.56, 6.59, 35.15], [-2.8, 8.62, 34.73], [2.0, 10.74, 34.3], [-1.49, 10.76, 34.25], [1.17, 0.89, 34.23], [-0.51, 7.52, 34.22], [-4.0, 7.54, 34.16], [0.79, 9.66, 33.73], [-5.23, 8.38, 33.31], [0.98, 3.07, 33.08], [-5.98, 4.91, 32.98], [-0.53, 11.77, 32.41], [1.14, 7.28, 32.46], [-1.43, 8.43, 32.32], [-7.28, 7.12, 31.81], [-2.59, 9.31, 31.44], [2.67, 2.86, 31.35], [0.64, 9.45, 31.26], [-5.09, 6.19, 31.33], [0.09, 12.75, 31.19], [-3.84, 8.3, 30.79], [7.52, 7.19, 30.62], [0.59, 11.68, 29.94], [-1.68, 9.96, 30.2], [-0.53, 7.36, 29.96], [0.91, 2.51, 29.73], [-5.87, 7.15, 29.18], [1.13, 9.13, 28.76], [1.57, 1.56, 28.45], [-6.28, 4.88, 28.48], [1.32, 4.63, 28.6], [-1.19, 10.82, 28.27], [0.01, 7.84, 28.45], [0.31, 0.69, 27.64], [-1.31, 8.34, 27.49], [0.67, 6.54, 27.54], [2.15, 2.75, 27.44], [5.56, 5.35, 47.13], [2.45, 4.46, 46.66], [-4.54, 8.77, 46.6], [6.97, 7.59, 46.31], [-1.54, 6.3, 45.94], [-0.49, 3.22, 45.87], [1.9, 6.6, 46.01], [-4.05, 3.16, 45.69], [5.68, 6.48, 45.94], [-2.91, 5.17, 45.95], [4.21, 7.41, 45.62], [6.05, 5.42, 44.58], [3.24, 3.32, 44.31], [0.41, 3.91, 43.98], [-2.25, 2.95, 44.17], [-4.77, 4.08, 43.76], [2.2, 6.11, 43.58], [-1.69, 1.73, 43.05], [3.44, 8.28, 42.93], [-2.53, 5.17, 42.98], [4.35, 4.9, 42.98], [1.04, 5.01, 42.88], [5.67, 7.33, 42.54], [-4.51, 9.14, 42.0], [1.76, 3.97, 41.73], [-1.01, 2.47, 41.71], [4.39, 9.53, 41.3], [6.11, 4.78, 41.21], [3.65, 6.06, 40.97], [-2.38, 4.79, 40.55], [2.43, 6.91, 40.12], [3.27, 3.63, 40.07], [5.92, 6.96, 40.06], [-0.09, 3.69, 40.04], [-3.58, 3.71, 39.98], [1.21, 5.83, 39.55], [-4.81, 4.55, 39.13], [-2.93, 2.54, 38.9], [3.11, 7.68, 38.8], [4.18, 4.85, 38.39], [-2.77, 6.7, 38.3], [-0.89, 4.67, 38.06], [6.08, 6.71, 37.64], [-2.12, 5.53, 37.21], [-1.28, 2.25, 37.16], [1.38, 5.57, 37.14], [4.03, 8.9, 37.13], [4.87, 5.62, 37.07], [-3.33, 4.45, 36.64], [3.65, 6.47, 36.22], [5.53, 4.45, 35.99], [2.9, 3.0, 35.89], [-0.36, 3.46, 35.48], [5.69, 8.61, 35.38], [3.23, 9.89, 35.15], [1.54, 5.32, 34.73], [6.34, 7.44, 34.3], [2.85, 7.46, 34.25], [-3.16, 4.19, 34.23], [3.82, 4.22, 34.22], [0.33, 4.24, 34.16], [5.12, 6.36, 33.73], [-0.9, 5.08, 33.31], [-3.35, 6.36, 33.08], [-1.64, 1.62, 32.98], [3.84, 8.56, 32.43], [-3.24, 10.55, 32.42], [3.02, 5.24, 32.2], [-2.98, 3.92, 31.72], [1.76, 6.09, 31.39], [-1.73, 6.05, 31.34], [5.22, 6.27, 31.37], [-0.74, 2.9, 31.35], [4.41, 9.49, 31.16], [0.57, 4.95, 30.86], [3.15, 10.42, 30.45], [4.97, 8.34, 29.99], [2.45, 6.79, 30.02], [3.49, 4.19, 29.54], [-3.25, 5.86, 29.44], [-1.6, 3.64, 29.0], [5.8, 5.8, 28.99], [-2.8, 4.64, 28.29], [6.9, 7.92, 28.61], [-3.62, 8.01, 28.41], [3.25, 8.09, 28.35], [4.5, 4.85, 28.33], [-4.24, 3.79, 27.76], [3.64, 5.89, 27.26], [-3.34, 10.2, 27.55], [-2.17, 5.38, 26.92]], "relaxed_positions_A": [[4.34, 4.56, 6.63], [-2.16, 9.94, 7.94], [-4.33, 8.19, 8.91], [6.5, 4.98, 10.27], [-4.33, 6.59, 11.3], [-2.17, 8.08, 12.49], [4.33, 4.78, 13.54], [-2.17, 9.89, 14.74], [-4.33, 8.41, 15.94], [6.5, 5.11, 16.99], [-4.33, 6.6, 18.19], [-2.17, 8.08, 19.39], [4.33, 4.78, 20.44], [-2.19, 9.91, 21.74], [-4.39, 8.81, 23.18], [6.61, 5.24, 23.97], [-4.28, 4.05, 25.28], [-5.09, 6.71, 26.21], [0.01, 4.56, 6.63], [2.17, 3.35, 7.94], [0.0, 1.6, 8.91], [2.17, 4.98, 10.27], [0.0, 13.19, 11.3], [-6.5, 8.08, 12.49], [0.0, 4.78, 13.54], [2.17, 3.3, 14.74], [0.0, 1.81, 15.94], [2.17, 5.11, 16.99], [0.0, 0.0, 18.19], [-6.5, 8.08, 19.39], [0.0, 4.78, 20.44], [2.17, 3.31, 21.68], [-0.02, 1.79, 22.78], [1.59, 4.93, 24.37], [0.51, 0.38, 25.18], [0.6, 11.01, 26.22], [0.01, 11.15, 6.63], [2.17, 9.94, 7.94], [0.0, 8.19, 8.91], [-6.5, 4.98, 10.27], [0.0, 6.59, 11.3], [2.17, 8.08, 12.49], [0.0, 11.38, 13.54], [2.17, 9.89, 14.74], [0.0, 8.41, 15.94], [-6.5, 5.11, 16.99], [0.0, 6.6, 18.19], [2.17, 8.08, 19.39], [0.0, 11.38, 20.44], [2.09, 9.83, 21.62], [-0.11, 8.4, 23.07], [-6.3, 5.32, 23.43], [-0.6, 6.67, 25.58], [2.5, 8.41, 25.63], [-4.33, 4.56, 6.63], [-2.16, 3.35, 7.94], [4.34, 8.19, 8.91], [-2.16, 4.98, 10.27], [4.33, 6.59, 11.3], [6.5, 8.08, 12.49], [-4.33, 4.78, 13.54], [-2.17, 3.3, 14.74], [4.33, 8.41, 15.94], [-2.17, 5.11, 16.99], [4.33, 6.6, 18.19], [6.5, 8.08, 19.39], [-4.33, 4.78, 20.44], [-2.16, 3.33, 21.53], [4.38, 8.38, 22.76], [-2.25, 5.22, 23.7], [4.1, 6.14, 24.97], [6.21, 8.22, 25.91], [1.25, 8.66, 47.1], [-1.85, 7.77, 46.63], [-0.18, 5.49, 46.57], [2.67, 10.9, 46.28], [2.82, 3.02, 45.91], [-4.8, 6.53, 45.84], [-2.4, 9.91, 45.98], [-8.35, 6.47, 45.66], [1.37, 9.79, 45.9], [1.44, 1.89, 45.92], [-0.09, 10.73, 45.59], [1.74, 8.74, 44.55], [-1.07, 6.63, 44.28], [-3.9, 7.22, 43.95], [-6.55, 6.26, 44.14], [-0.42, 0.8, 43.73], [-2.1, 9.42, 43.55], [-6.0, 5.04, 43.02], [-0.87, 11.59, 42.9], [1.83, 1.89, 42.95], [0.04, 8.21, 42.95], [-3.27, 8.32, 42.85], [1.36, 10.64, 42.51], [-0.16, 5.85, 41.97], [-2.55, 7.28, 41.7], [-5.32, 5.78, 41.68], [0.08, 12.84, 41.27], [1.8, 8.1, 41.18], [-0.66, 9.37, 40.94], [1.98, 1.51, 40.52], [-1.88, 10.22, 40.09], [-1.04, 6.95, 40.04], [1.62, 10.27, 40.03], [-4.4, 7.0, 40.01], [-7.89, 7.02, 39.95], [-3.1, 9.14, 39.52], [-0.45, 1.27, 39.1], [-7.24, 5.85, 38.87], [-1.2, 10.99, 38.77], [-0.13, 8.16, 38.36], [1.59, 3.41, 38.27], [-5.2, 7.99, 38.03], [1.77, 10.02, 37.61], [2.24, 2.24, 37.18], [-5.58, 5.56, 37.13], [-2.93, 8.89, 37.11], [-0.28, 12.21, 37.1], [0.56, 8.93, 37.04], [1.03, 1.16, 36.61], [-0.66, 9.78, 36.19], [1.22, 7.76, 35.96], [-1.41, 6.31, 35.86], [-4.67, 6.78, 35.45], [1.38, 11.92, 35.35], [7.59, 6.6, 35.12], [-2.77, 8.64, 34.7], [2.03, 10.75, 34.27], [-1.46, 10.77, 34.22], [1.19, 0.91, 34.2], [-0.49, 7.53, 34.19], [-3.98, 7.55, 34.13], [0.82, 9.67, 33.7], [-5.21, 8.4, 33.28], [1.01, 3.08, 33.05], [-5.95, 4.93, 32.95], [-0.49, 11.82, 32.43], [1.16, 7.28, 32.46], [-1.42, 8.43, 32.32], [-7.24, 7.14, 31.79], [-2.57, 9.32, 31.43], [2.69, 2.86, 31.32], [0.65, 9.44, 31.21], [-5.06, 6.18, 31.27], [0.13, 12.77, 31.18], [-3.8, 8.33, 30.75], [7.56, 7.21, 30.61], [0.62, 11.69, 29.93], [-1.61, 10.01, 30.24], [-0.47, 7.4, 29.99], [0.96, 2.53, 29.7], [-5.85, 7.13, 29.19], [1.17, 9.14, 28.74], [1.63, 1.58, 28.42], [-6.27, 4.86, 28.44], [1.43, 4.66, 28.55], [-1.18, 10.76, 28.24], [0.04, 7.84, 28.46], [0.36, 0.78, 27.57], [-1.3, 8.37, 27.54], [0.67, 6.53, 27.56], [2.32, 2.76, 27.48], [5.59, 5.36, 47.1], [2.48, 4.48, 46.63], [-4.51, 8.79, 46.57], [7.0, 7.6, 46.28], [-1.51, 6.32, 45.91], [-0.47, 3.23, 45.84], [1.93, 6.62, 45.98], [-4.02, 3.18, 45.66], [5.7, 6.49, 45.9], [-2.89, 5.19, 45.92], [4.24, 7.43, 45.59], [6.08, 5.44, 44.55], [3.26, 3.34, 44.28], [0.43, 3.92, 43.95], [-2.22, 2.96, 44.14], [-4.75, 4.09, 43.73], [2.23, 6.12, 43.55], [-1.67, 1.75, 43.02], [3.46, 8.29, 42.9], [-2.5, 5.19, 42.95], [4.38, 4.91, 42.95], [1.06, 5.03, 42.85], [5.7, 7.34, 42.51], [-4.49, 9.15, 41.97], [1.78, 3.98, 41.7], [-0.98, 2.49, 41.68], [4.42, 9.55, 41.27], [6.14, 4.8, 41.18], [3.67, 6.07, 40.94], [-2.35, 4.81, 40.52], [2.45, 6.92, 40.09], [3.29, 3.65, 40.04], [5.95, 6.97, 40.03], [-0.06, 3.71, 40.01], [-3.56, 3.72, 39.95], [1.24, 5.85, 39.52], [-4.78, 4.57, 39.1], [-2.9, 2.55, 38.87], [3.14, 7.7, 38.77], [4.21, 4.86, 38.36], [-2.74, 6.71, 38.27], [-0.87, 4.69, 38.03], [6.11, 6.72, 37.61], [-2.09, 5.54, 37.18], [-1.25, 2.26, 37.13], [1.41, 5.59, 37.11], [4.06, 8.92, 37.1], [4.9, 5.64, 37.04], [-3.31, 4.46, 36.61], [3.67, 6.48, 36.19], [5.55, 4.47, 35.96], [2.93, 3.01, 35.86], [-0.34, 3.48, 35.45], [5.71, 8.63, 35.35], [3.25, 9.9, 35.12], [1.56, 5.34, 34.7], [6.36, 7.45, 34.27], [2.87, 7.48, 34.22], [-3.14, 4.2, 34.2], [3.85, 4.23, 34.19], [0.35, 4.25, 34.13], [5.15, 6.37, 33.7], [-0.87, 5.1, 33.28], [-3.33, 6.38, 33.05], [-1.62, 1.63, 32.95], [3.88, 8.56, 32.43], [-3.21, 10.56, 32.44], [3.02, 5.26, 32.21], [-2.96, 3.92, 31.72], [1.78, 6.1, 31.38], [-1.7, 6.07, 31.3], [5.19, 6.27, 31.32], [-0.72, 2.92, 31.29], [4.44, 9.49, 31.14], [0.6, 4.96, 30.83], [3.18, 10.42, 30.44], [5.0, 8.33, 29.98], [2.49, 6.82, 30.02], [3.56, 4.25, 29.62], [-3.24, 5.85, 29.45], [-1.62, 3.62, 29.01], [5.85, 5.8, 28.95], [-2.79, 4.64, 28.28], [6.96, 7.91, 28.58], [-3.62, 7.96, 28.35], [3.31, 8.1, 28.31], [4.54, 4.84, 28.34], [-4.24, 3.79, 27.73], [3.61, 5.83, 27.3], [-3.34, 10.16, 27.58], [-2.12, 5.42, 26.96]], "largest_force_eV_per_A": 0.066}, "notes_on_the_results": {"warnings": ["The joined cell has rearranged, moving an atom of Br in CaBr₂ by 4.0 Å, and another search could end elsewhere.", "The crystals have begun to react or mix, and the values include that. These atoms have lost at least half of their shortest bonds to their own crystal, and are bonded to the other: 1 Br of CaBr₂ (from Ca to Ca).", "In the joined cell, through much of the slab of Ca₃V₂O₈, some distances between neighbours have changed by about 0.3 Å beyond any strain, so it may no longer have the structure that is named."]}, "run_times": ["structure search with the learned potential PET-MAD and D3 (254 atoms): 1,055 s on 16 vCPUs (AMD EPYC).", "r²SCAN+rVV10 potentials and edges of a bulk crystal in our DFT code, 2 runs (6 to 13 atoms): 4 to 6 s each on 16 vCPUs (AMD EPYC).", "HSE06 band edges of a bulk crystal in our DFT code, 2 runs (6 to 13 atoms): 7 to 10 s each on 16 vCPUs (AMD EPYC).", "r²SCAN+rVV10 relaxation of a slab in our DFT code, 3 runs (72 to 254 atoms): 50 to 1,111 s each on 16 vCPUs (Intel Xeon).", "r²SCAN+rVV10 single point of a slab in our DFT code, 3 runs (72 to 254 atoms): 42 to 553 s each on 16 vCPUs (Intel Xeon)."]}